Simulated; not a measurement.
{"series": "The cleavage of hcp Ru, with H between sites, 1 in 2 cells", "what_changes": "the plane", "about": "These values are gathered from the members' own records, and the series may have further members that aren't given here. A pair of members is compared in the methods that have both. The methods disagree on it if two put it in opposite orders, each by more than any stated margin, and it's otherwise too close to tell if one is within that margin. Signs are counted likewise. A percentage is null where the mean size is within the margin. Agreement between methods doesn't show that they're right.", "quantities": [{"quantity": "the change in the relaxed work of separation, in eV for each guest", "methods_and_checks": ["The work of separation is the energy to part the crystal at a cut, per unit area, and so is the sum of the two new faces' energies. The rigid one moves the two sides apart with no atom relaxed, and the traction is its slope with the opening. The relaxed work's change for each guest is the guest's energy on the new face less that in the crystal, which is the segregation energy in Rice and Wang's theory of embrittlement. A negative one weakens the crystal. The number of guests is fixed, as in a fast fracture, and every cell is neutral. r²SCAN relaxed a member in VASP 6.6.1 (a patched build), and any other functional is a single point on its structures, strained to its own lattice but for HSE06 and r²SCAN+rVV10. On the cases calculated so far, the main method passed its check against published measurements, most of them taken from abstracts or at second hand: against hydrogen's measured heats of adsorption on metals, less those of solution, the sign was right in 16 of 16. The size was off by 27% (0.19 eV) at the median of 16, and typically 1.3 times the measured one, and the order was right in 96% of the pairs whose measurements differ by over 30%."], "members": [{"member": "(0 0 0 1)", "r2SCAN": -0.99, "PBEsol": -0.94, "RPBE": -0.91, "r2SCAN+rVV10": -0.97}, {"member": "(1 0 -1 0)", "note": "From either of two starts, a single point for PBEsol's value kept under half the moments of the state that it repeats, so it may be another magnetic state's. From either of two starts, a single point for RPBE's value kept under half the moments of the state that it repeats, so it may be another magnetic state's. r²SCAN gave the host's atoms at the faces moments of up to 0.5 μB, though the crystal isn't a magnet. It tends to overstate metals' magnetism.", "r2SCAN": -0.92, "PBEsol": -0.83, "RPBE": -0.85, "r2SCAN+rVV10": -0.91}], "agreement": {"margin": 0.03, "all methods": {"on_each_member's_sign": {"agree": 2, "disagree": 0}, "on_each_pair's_order": {"agree": 1, "disagree": 0}}, "PBEsol against r2SCAN": {"on_each_member's_sign": {"agree": 2, "disagree": 0}, "on_each_pair's_order": {"agree": 1, "disagree": 0}, "mean_difference": 0.07, "mean_absolute_difference_as_percent_of_the_mean_size": 7.3, "mean_absolute_difference_in_changes_between_members_as_percent_of_their_mean_size": 57.1}, "RPBE against r2SCAN": {"on_each_member's_sign": {"agree": 2, "disagree": 0}, "on_each_pair's_order": {"agree": 1, "disagree": 0}, "mean_difference": 0.075, "mean_absolute_difference_as_percent_of_the_mean_size": 7.9, "mean_absolute_difference_in_changes_between_members_as_percent_of_their_mean_size": 14.3}, "r2SCAN+rVV10 against r2SCAN": {"on_each_member's_sign": {"agree": 2, "disagree": 0}, "on_each_pair's_order": {"agree": 1, "disagree": 0}, "mean_difference": 0.015, "mean_absolute_difference_as_percent_of_the_mean_size": 1.6, "mean_absolute_difference_in_changes_between_members_as_percent_of_their_mean_size": 14.3}}}, {"quantity": "the change in the peak of the rigid traction, in per cent", "methods_and_checks": ["The work of separation is the energy to part the crystal at a cut, per unit area, and so is the sum of the two new faces' energies. The rigid one moves the two sides apart with no atom relaxed, and the traction is its slope with the opening. The relaxed work's change for each guest is the guest's energy on the new face less that in the crystal, which is the segregation energy in Rice and Wang's theory of embrittlement. A negative one weakens the crystal. The number of guests is fixed, as in a fast fracture, and every cell is neutral. r²SCAN relaxed a member in VASP 6.6.1 (a patched build), and any other functional is a single point on its structures, strained to its own lattice but for HSE06 and r²SCAN+rVV10. On the cases calculated so far, the main method passed its check against published measurements, most of them taken from abstracts or at second hand: against hydrogen's measured heats of adsorption on metals, less those of solution, the sign was right in 16 of 16. The size was off by 27% (0.19 eV) at the median of 16, and typically 1.3 times the measured one, and the order was right in 96% of the pairs whose measurements differ by over 30%."], "members": [{"member": "(0 0 0 1)", "r2SCAN": -14.6, "PBEsol": -12.5, "RPBE": -13.5, "r2SCAN+rVV10": -13.9}, {"member": "(1 0 -1 0)", "note": "From either of two starts, a single point for PBEsol's value kept under half the moments of the state that it repeats, so it may be another magnetic state's. From either of two starts, a single point for RPBE's value kept under half the moments of the state that it repeats, so it may be another magnetic state's. r²SCAN gave the host's atoms at the faces moments of up to 0.5 μB, though the crystal isn't a magnet. It tends to overstate metals' magnetism.", "r2SCAN": -6.3, "PBEsol": -5.4, "RPBE": -5.6, "r2SCAN+rVV10": -6.0}], "agreement": {"margin": 1.0, "all methods": {"on_each_member's_sign": {"agree": 2, "disagree": 0}, "on_each_pair's_order": {"agree": 1, "disagree": 0}}, "PBEsol against r2SCAN": {"on_each_member's_sign": {"agree": 2, "disagree": 0}, "on_each_pair's_order": {"agree": 1, "disagree": 0}, "mean_difference": 1.5, "mean_absolute_difference_as_percent_of_the_mean_size": 14.4, "mean_absolute_difference_in_changes_between_members_as_percent_of_their_mean_size": 14.5}, "RPBE against r2SCAN": {"on_each_member's_sign": {"agree": 2, "disagree": 0}, "on_each_pair's_order": {"agree": 1, "disagree": 0}, "mean_difference": 0.9, "mean_absolute_difference_as_percent_of_the_mean_size": 8.6, "mean_absolute_difference_in_changes_between_members_as_percent_of_their_mean_size": 4.8}, "r2SCAN+rVV10 against r2SCAN": {"on_each_member's_sign": {"agree": 2, "disagree": 0}, "on_each_pair's_order": {"agree": 1, "disagree": 0}, "mean_difference": 0.5, "mean_absolute_difference_as_percent_of_the_mean_size": 4.8, "mean_absolute_difference_in_changes_between_members_as_percent_of_their_mean_size": 4.8}}}]}